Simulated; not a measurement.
{"formula": "Ba3Sc2MoO9", "space_group": "P-3m1", "property": "effective masses", "method": {"name": "r²SCAN without spin–orbit coupling or phonons, as the bare bands' conductivity masses, averaged over each edge's carriers at 300 K", "program": "The DFT code and BoltzTraP2 26.3.1", "known_error": "In our tests against HSE06 with spin–orbit coupling, r²SCAN's mean masses were 8% off for the electrons of 12 semiconductors and 13% off for the holes of nine, which were mostly too light."}, "notes": ["A carrier's mass is the harmonic mean over directions.", "The distance to the next band is the least at one k-point, among the states within 0.1 eV of the edge.", "The remaining notes are on the crystal's structure and ground state.", "The gap in r²SCAN is typically 20 to 30% too narrow, by our tests."], "values": {"electron_mass_mₑ": 1.3, "electron_masses_by_direction_mₑ": {"in the ab plane": 1.2, "along c": 1.8}, "electron_density_of_states_mass_mₑ": 4.6, "effective_density_of_conduction_states_at_300_K_per_cm3": 2.5e+20, "conduction_bottom_at": "L", "distance_to_the_next_conduction_band_eV": 0.06, "hole_mass_mₑ": 2.3, "hole_masses_by_direction_mₑ": {"in the ab plane": 1.9, "along c": 5.1}, "hole_density_of_states_mass_mₑ": 3.0, "effective_density_of_valence_states_at_300_K_per_cm3": 1.3e+20, "valence_top_at": "A", "distance_to_the_next_valence_band_eV": 0.01}, "structure": {"cell": {"a": 5.819, "c": 7.14}, "sites": [["Ba", "1a", 0, 0, 0], ["Ba", "2d", "1/3", "2/3", 0.326], ["Sc", "2d", "1/3", "2/3", 0.8433], ["Mo", "1b", 0, 0, 0.5], ["O", "3e", 0.5, 0, 0], ["O", "6i", 0.157, 0.843, 0.6545]], "relaxed_in": "r²SCAN", "starting_structure": "a guess, made by putting other elements into another crystal's structure, and relaxing or resizing it with learned potentials"}, "ground_state": {"method": "r²SCAN", "program": "dft", "energy_above_hull_meV_per_atom": 0, "magnetic_order": "none"}, "run_times": {"this_property": ["r²SCAN single point with band energies, 2 runs (15 atoms, 4×4×4 k-mesh): 8 s (bands at 10 k-points) and 11 s (bands at 38 k-points) on 4 vCPUs (AMD EPYC).", "r²SCAN single point with band energies, 4 runs (15 atoms, 4×4×4 k-mesh): from 13 s (bands at 257 k-points) to 20 s (bands at 320 k-points) on 16 vCPUs (AMD EPYC), summing to 66 s.", "BoltzTraP2, band interpolation and Boltzmann transport (15 atoms, 7 bands, 498 irreducible k-points): 17 s on 4 vCPUs (AMD EPYC).", "Together these used 20 vCPU-minutes."]}}